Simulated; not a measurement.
{"property": "nucleation of a metal on a surface: a small cluster, flat against heaped", "metal": "Ti", "atoms": 3, "substrate": "bare AlN(10-10)", "series": ["Ti clusters on bare AlN(10-10), by the number of atoms", "Clusters of 3 atoms on bare AlN(10-10), by the metal", "Clusters of 3 Ti atoms, by the substrate"], "slab": "The slab was cut from the bulk crystal, with 4 bilayers and a bare, relaxed back. The lowest 2 are held. Its cell has 96 atoms.", "method": "Plane-wave PAW DFT, with a dipole correction, a 2×2 k-mesh and 0.03 eV of Gaussian smearing, from which the energies are extrapolated to none. r²SCAN+rVV10 (cutoff 510 eV) chose the structures. PBEsol (510 eV) and rev-vdW-DF2 (510 eV) relaxed those again wherever they give a value, with no wider search. All are on r²SCAN+rVV10's lattice. In the DFT code each final energy had a search for lower electronic states with collinear spins, which doesn't try every magnetic order. There is no spin–orbit, zero-point or thermal term, and no vibrations were calculated. The free atom is in each method's lowest state, which needn't be the real atom's.", "search": "The learned potentials PET-MAD-S v1.6.0 and PET-OMat-S v1.0.0 (with D3) and a third one relaxed 370 random, grown and altered starts, and any that split or came within 4.3 Å of its periodic image was dropped. r²SCAN+rVV10 at 450 eV on a 1×1 k-mesh shifted off Γ began to relax 10 of their low structures, and went on with 4, of which 2 had the full settings. A potential also chose some of the relaxations' steps, but every structure here ends on DFT's own forces (at most 0.06 eV/Å, or 0.08 in the other relaxed methods).", "definitions": "A cluster is heaped if an atom sits on top of others, or stands over 1.2 Å above one and clearly further from the slab, so an upright one counts. Any other is called flat, and can be tilted, puckered or even three-dimensional. Either may be a saddle. One under which a bond of the slab has parted counts apart, as reacted. Reactions, alloying and defects weren't searched for. But for their difference, the energies are of the lower of flat and heaped, and a positive binding is a gain.", "known_errors": "This method missed our own marks against measurements. In r²SCAN+rVV10, dimers' binding on metals had a median error of 47% (0.09 eV; always guessing the measured median gives 34%), too strong in 6 of 14, with the right sign in 10 of 11 changes over 0.1 eV. Lone atoms' binding, nearly all on metals, had a median error of 26% (0.53 eV; always guessing the measured median gives 15%), too strong in 21 of 26, with the right sign in 48 of 62 changes over 0.1 eV. Whether the flat cluster of six is the lower gave the observed wetting in 50 of 59 pairs, and wrongly said 'wets' in 9 and 'does not wet' in 0, while guessing that metals alone are wetted gets 50. No nitride, silica or passivated face was among these. A search of twice the effort from another seed, on 25 random pairs of this sort, ended over 0.1 eV lower for 8 of 129 structures and as much higher for 1 (by at most 1.2 eV, or 11% of that one's binding against free atoms). It found 6 forms that the first hadn't, and missed 3. With a denser mesh (and a metal one layer thicker) or a wider sheet, the binding per atom of 12 clusters of four against free atoms moved by at most 0.09 eV (2%). Heaped less flat moved by at most 0.11 eV (10% of its mean size), but for one case whose new search missed the lowest heap, by 2.0 eV.", "doubts": ["Some of these results are doubtful; see the notes after them."], "note": "Its flat form's atoms differ in height by 1.2 Å, so that form isn't a level layer.", "energies_eV": {"binding per atom, against lone adatoms": {"r²SCAN+rVV10": 0.29, "PBEsol": 0.48, "rev-vdW-DF2": 0.43}, "energy per atom over the bulk metal": {"r²SCAN+rVV10": 0.93, "PBEsol": 0.99, "rev-vdW-DF2": 0.91}, "binding per atom, against free atoms": {"r²SCAN+rVV10": 3.94, "PBEsol": 4.84, "rev-vdW-DF2": 4.48}}, "agreement_on_the_sign": {"binding per atom, against lone adatoms": "all 3 methods agree"}, "changes_of_form": ["The methods' values for the flat cluster are of unlike magnetic states, whose atoms' moments sum to 3.7 μB in r²SCAN+rVV10, 0.0 μB in PBEsol and 0.0 μB in rev-vdW-DF2."], "forms_not_found": {"heaped": "Of the heaped structures that r²SCAN+rVV10 followed, 1 became flat."}, "structures_in_r²SCAN+rVV10": {"surface_cell_ang": [[10.56, 0.0], [-4.69, 8.77]], "flat": {"shape": "planar", "raised_atoms": 0, "distances_between_neighbours_ang": [2.55, 2.59], "each_atom's_nearest_in_the_slab_ang": ["N 1.99, N 1.99", "N 2.05, N 2.11", "Al 2.90, Al 2.90"], "heights_over_the_clean_slab's_highest_atom_but_H_ang": [1.43, 1.5, 2.63], "largest_move_of_a_slab_atom_but_H_ang": 0.4, "bader_charge_e": 2.03, "atoms'_Hirshfeld_moments_muB": [-0.2, 1.9, 2.0], "moment_of_the_cell_muB": 4.0, "highest_filled_and_lowest_empty_level_on_the_mesh_from_the_vacuum_eV": [-3.4, -2.9], "binding_within_the_cluster_lifted_off_and_frozen_eV": 2.58, "binding_of_that_frozen_cluster_to_the_slab_eV": 9.24, "distance_to_its_periodic_image_ang": 5.4, "atoms_from_its_middle_ang": ["Ti -1.06 2.02 -0.42", "Ti 1.06 -2.05 -0.35", "Ti 0.00 0.03 0.78"], "nearest_slab_atoms_ang": ["N 0.13 2.77 -1.82", "N -2.37 1.44 -1.82", "N -0.04 -2.99 -1.81", "N 2.52 -1.63 -1.82", "Al 0.95 -1.75 -2.88", "Al -1.41 2.65 -2.90", "Al 1.08 1.06 -1.71", "Al -1.47 -0.30 -1.71", "Al 0.86 -4.64 -1.84", "Al 3.39 -3.28 -1.83", "N 0.07 -0.12 -2.83"]}}, "lone_adatom": {"binding_against_the_free_atom_eV": {"r²SCAN+rVV10": 3.65, "PBEsol": 4.36, "rev-vdW-DF2": 4.04}, "in_r²SCAN+rVV10": {"each_atom's_nearest_in_the_slab_ang": ["N 2.02, N 2.03"], "heights_over_the_clean_slab's_highest_atom_but_H_ang": [1.49], "largest_move_of_a_slab_atom_but_H_ang": 0.33, "bader_charge_e": 0.83, "atoms'_Hirshfeld_moments_muB": [1.3], "moment_of_the_cell_muB": 2.0, "highest_filled_and_lowest_empty_level_on_the_mesh_from_the_vacuum_eV": [-3.86, -2.64]}}, "free_atom's_unpaired_electrons": {"r²SCAN+rVV10": 4.0, "PBEsol": 4.0, "rev-vdW-DF2": 3.5, "HSE06+D3(BJ)": 2.0}, "bulk_metal_cohesive_energy_eV": {"r²SCAN+rVV10": 4.88, "PBEsol": 5.82, "rev-vdW-DF2": 5.38}, "clean_slab_in_r²SCAN+rVV10": {"band_edges_from_the_vacuum_on_a_2x2_mesh_through_Gamma_eV": [-5.83, -2.68]}, "other_runs": "Those of the lone adatom, the clean slab and the other references are in this pair's record of two atoms, and each smaller cluster's in its own.", "notes_on_the_results": {"doubts": ["The lone adatom is only metastable. A separate search found one that stretches or opens a bond of the surface, and is more strongly bound by 0.71 eV in rev-vdW-DF2 (15% of its binding) and 0.48 eV in r²SCAN+rVV10 (12% of its binding).", "With 2 Ti, a flat structure that was about 0.8 eV lower on the rough settings didn't keep that form as it was relaxed further. So the flat one that is left lies high, and the energies that would rest on it are left out."]}, "run_times": ["relaxations with a learned potential, and not DFT, 3 runs (99 atoms): 1 to 13 s each on one shared H100.", "search for a cluster's structures on the learned potential PET-MAD-S v1.6.0 (99 atoms): 384 s on 8 vCPUs (Intel Xeon).", "search for a cluster's structures on the learned potential PET-OMat-S v1.0.0 (99 atoms): 356 s on 8 vCPUs (AMD EPYC).", "r²SCAN+rVV10 points of a first look at a cluster, in the DFT code, 5 runs (99 atoms): 63 to 322 s each on 8 vCPUs (AMD EPYC, Intel Xeon).", "r²SCAN+rVV10 points of a first look at a cluster (first steps chosen on PET-MAD-S v1.6.0, corrected to them), in the DFT code, 2 runs (99 atoms): 124 to 210 s each on 8 vCPUs (AMD EPYC).", "r²SCAN+rVV10 points of a first look at a cluster (first steps chosen on PET-OMat-S v1.0.0, corrected to them), in the DFT code, 3 runs (99 atoms): 121 to 187 s each on 8 vCPUs (AMD EPYC, Intel Xeon).", "r²SCAN+rVV10 points that relax a cluster (first steps chosen on PET-MAD-S v1.6.0, corrected to them), in the DFT code (99 atoms): 115 s on 8 vCPUs (AMD EPYC).", "r²SCAN+rVV10 points that relax a cluster, in the DFT code (99 atoms): 179 s on 8 vCPUs (AMD EPYC).", "r²SCAN+rVV10 points that relax a cluster (first steps chosen on PET-OMat-S v1.0.0, corrected to them), in the DFT code, 2 runs (99 atoms): 176 to 272 s each on 8 vCPUs (AMD EPYC, Intel Xeon).", "r²SCAN+rVV10 points that relax a cluster, with the search for lower states (first steps chosen on PET-MAD-S v1.6.0, corrected to them), in the DFT code (99 atoms): 931 s on 16 vCPUs (Intel Xeon 6975P-C).", "r²SCAN+rVV10 points that relax a cluster, with the search for lower states, in the DFT code (99 atoms): 1,783 s on 16 vCPUs (Intel Xeon).", "PBEsol points that relax a cluster, with the search for lower states (first steps chosen on PET-MAD-S v1.6.0, corrected to them), in the DFT code (99 atoms): 1,526 s on 16 vCPUs (Intel Xeon).", "rev-vdW-DF2 points that relax a cluster, with the search for lower states (first steps chosen on PET-MAD-S v1.6.0, corrected to them), in the DFT code (99 atoms): 1,064 s on 16 vCPUs (AMD EPYC).", "r²SCAN+rVV10 single points of a cluster lifted off its slab, with the search for lower states, in the DFT code (3 atoms): 1,449 s on 8 vCPUs (Intel Xeon)."]}